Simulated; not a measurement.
{"formula": "ScRu6As4", "space_group": "P-6m2", "property": "Bader charges", "method": {"name": "r²SCAN, with Bader's analysis of the density", "program": "our DFT code", "known_error": "In our tests on over 100 crystals, our DFT code's and VASP's mean charges of an element differed by 0.01 e in the median, and by about 0.3 e at most, in perchlorates, where our DFT code's match a calculation with all the electrons."}, "notes": ["Sites are numbered by element in the order of the structure's list, and are given only where an element's atoms differ by 0.05 e or more.", "A Bader charge is not an oxidation state: in a salt it's usually smaller, and in an alloy it also counts how the atoms share the space.", "Our own script averages the atoms' charges, and gives any maximum of the density on a bond between two like atoms of a non-metal or metalloid to those atoms.", "Electrons between the atoms, as in an electride, count as an atom's unless the density has a maximum there."], "values": {"mean_charges_e": {"Sc": 1.67, "Ru": -0.13, "As": -0.23}, "charges_of_unlike_sites_e": {"Ru1": 0.01, "Ru2": -0.27, "As1": -0.06, "As2": -0.28}, "mean_basin_volumes_Å3": {"Sc": 11.3, "Ru": 15.7, "As": 15.0}}, "structure": {"cell": {"a": 7.126, "c": 3.759}, "sites": [["Sc", "1a", 0, 0, 0], ["Ru", "3j", 0.5365, 0.4635, 0], ["Ru", "3k", 0.1982, 0.8018, 0.5], ["As", "1c", "1/3", "2/3", 0], ["As", "3k", 0.8137, 0.1863, 0.5]], "relaxed_in": "r²SCAN", "starting_structure": "a guess, made by putting other elements into another crystal's structure, and relaxing or resizing it with learned potentials"}, "ground_state": {"method": "r²SCAN", "program": "our DFT code", "energy_above_hull_meV_per_atom": 49, "magnetic_order": "none"}, "run_times": {"this_property": ["Our DFT code, r²SCAN single point with Bader charges (11 atoms, 637 k-points): 38 s on 4 vCPUs (AMD EPYC)."]}}